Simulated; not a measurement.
{"series": "The size of Ag on a site of Hf in crystals with a gap, at the charge -2", "what_changes": "the host", "about": "These values are gathered from the members' own records, and the series may have further members that aren't given here. A pair of members is compared in the methods that have both. The methods disagree on it if two put it in opposite orders, each by more than any stated margin, and it's otherwise too close to tell if one is within that margin. Signs are counted likewise. A percentage is null where the mean size is within the margin. Agreement between methods doesn't show that they're right.", "quantities": [{"quantity": "the relaxation volume with the Fermi level tied to the valence band's edge, in Å³", "methods_and_checks": ["Plane-wave PAW DFT, from supercells' stresses, with each method on its own lattice. Against measurements, and as a share of their mean size, HSE06 missed the volumes of 12 dopants in Si, Ge, GaAs and diamond by 20% on average, the pressure shifts of 16 levels in Si, Ge, GaAs and InP by 19%, and the traceless dipoles of 6 defects in Si and diamond by 26%, with every clear sign right. Most of those levels' shifts are largely the band's own. No other host was checked, and so no oxide or nitride."], "members": [{"member": "monoclinic HfO2", "HSE06": 7.2, "DD-r²SCAN": 7.6, "r²SCAN": 7.6}, {"member": "polar Hf0.5Zr0.5O2 with its cations ordered", "HSE06": 6.4, "DD-r²SCAN": 6.2, "r²SCAN": 6.4}], "agreement": {"margin": 0.7, "all methods": {"on_each_member's_sign": {"agree": 2, "disagree": 0}, "on_each_pair's_order": {"agree": 1, "disagree": 0}}, "DD-r²SCAN against HSE06": {"on_each_member's_sign": {"agree": 2, "disagree": 0}, "on_each_pair's_order": {"agree": 1, "disagree": 0}, "mean_difference": 0.1, "mean_absolute_difference_as_percent_of_the_mean_size": 4.4, "mean_absolute_difference_in_changes_between_members_as_percent_of_their_mean_size": 75.0}, "r²SCAN against HSE06": {"on_each_member's_sign": {"agree": 2, "disagree": 0}, "on_each_pair's_order": {"agree": 1, "disagree": 0}, "mean_difference": 0.2, "mean_absolute_difference_as_percent_of_the_mean_size": 2.9, "mean_absolute_difference_in_changes_between_members_as_percent_of_their_mean_size": 50.0}}}]}